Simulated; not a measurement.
{"material": "P-1 Te₃SeO₈(001) on P6₃mc AlN(10-10)", "family": "junctions of semiconductors and insulators", "design": {"substrate": "AlN", "film": "Te3SeO8", "fit": 1}, "method": "One abrupt interface between two stoichiometric slabs in vacuum, at 0 K, with the film strained to the substrate. Each crystal was relaxed beforehand in r²SCAN+rVV10 in VASP. The learned potential PET-MAD ranked its faces and endings, and with D3 chose the arrangement, and but for a ferromagnet set the film's thinning and inner displacements and each slab's far face, which DFT holds as they are. r²SCAN+rVV10 in our DFT code (PAW, 480 eV, dipole correction) relaxed up to 6 Å on each side of the interface, and the same atoms of each slab alone, for up to three pairs of endings. The values are those of the pair with the highest work of separation less what its two cuts cost in the potential. Band edges are those of the unstrained bulk crystals in HSE06, plus any spin–orbit shift from r²SCAN in VASP, lined up by the atoms' potentials in each slab's middle, and followed to the interface along any field there.", "check_against_measurements": {"summary": "The valence offsets were compared with published measurements on 103 pairs, whatever face was measured, and the conduction offsets on 40, many of them derived from measured gaps. They were 0.91 and 0.93 eV off (root mean square). Half of the valence offsets were within 0.38 eV, but 19 missed by over 1 eV, and the worst by 3.9 eV. Sorted afterwards, those with a face that is said to be made neutral by a partly filled plane, or with a warning of a field, did no better than predicting no change, and those with a gap of over 6 eV were about 1.2 eV off. The work and the dipole are unchecked. About a fifth of the library was added after this comparison: most of its magnets, ordered alloys and semimetals, every crystal of over 24 atoms, and those with Pr, Nd or a noble gas.", "properties": {"valence offset": {"bar": "missed, with a mean error in a change of 0.92 eV, against a bar of 0.35 and 1.76 for predicting no change", "least_change_taken_as_resolved": "0.95 eV"}, "conduction offset": {"bar": "missed, with a mean error in a change of 0.70 eV, against a bar of 0.35 and 1.42 for predicting no change", "least_change_taken_as_resolved": "0.95 eV"}}}, "warnings": ["Nothing tests whether the two crystals would react, or whether this interface could be grown. Other faces, endings or oxygen contents can give very different values."], "caution": "Some of these results are doubtful; see the notes after them.", "substrate": {"formula": "AlN", "space_group": "P6_3mc", "lattice_lengths_A": [3.102, 3.102, 4.972], "face": "(10-10)", "cells_in_the_ending": 1, "outer_planes_before_relaxing": "AlN, AlN at 0.9 Å, AlN at 2.7 Å", "hse06_gap_eV": 5.64, "spin_orbit_coupling_included": false, "bare_ionisation_energy_eV": 6.85, "bare_electron_affinity_eV": 1.21}, "film": {"formula": "Te3SeO8", "space_group": "P-1", "lattice_lengths_A": [4.82, 6.884, 11.48], "face": "(001)", "cells_in_the_ending": 1, "outer_planes_before_relaxing": "SeO, O at 0.8 Å, TeO₂ at 1.5 Å, TeO₂ at 2.8 Å", "hse06_gap_eV": 3.92, "spin_orbit_coupling_included": true, "bare_ionisation_energy_eV": 6.87, "bare_electron_affinity_eV": 2.95}, "fit": "2 cells of Te₃SeO₈(001) on 4 of AlN(10-10), with [100] along [0001], in 61.7 Å² and 208 atoms; the film is strained by +3.2% and −4.0% in the plane and −0.6% along its normal", "values": {"valence_offset_eV": 0.13, "conduction_offset_eV": -1.6, "work_of_separation_J_per_m2": 1.62, "shortest_distance_across_A": 1.79, "interface_dipole_eV": 0.15, "alignment": "between types I and II, as the two valence edges are nearly level"}, "standard_errors": {}, "definitions": {"valence_offset_eV": "The film's valence edge less the substrate's.", "conduction_offset_eV": "The film's conduction edge less the substrate's.", "work_of_separation_J_per_m2": "The energy to part the interface into two relaxed slabs, with the film still strained.", "shortest_distance_across_A": "The shortest distance between an atom of the substrate and one of the film.", "interface_dipole_eV": "How far joining raises the film's levels against the substrate's, from where a common vacuum level puts them."}, "search": ["the learned potential PET-MAD, with D3's dispersion, relaxed 32 placings, and has a work of separation of 1.70 J/m² for this one", "AlN ends, before relaxing and in one cell of its face, in AlN, AlN at 0.9 Å, AlN at 2.7 Å", "Te₃SeO₈ ends, before relaxing and in one cell of its face, in SeO, O at 0.8 Å, TeO₂ at 1.5 Å, TeO₂ at 2.8 Å"], "other_endings": [], "bonding": "shortest distance across 1.79 Å (O–Al, the film's atom first); contacts within 1.17 times their covalent radii and 0.7 Å of both atoms' shortest: O–Al 6.5 per nm² at 1.79–1.85 Å, Se–N 1.6 per nm² at 1.87 Å, Te–N 1.6 per nm² at 2.28 Å", "structure": {"cell_A": [[0.0, 4.972, 0.0], [-12.406, 0.0, 0.0], [0.0, 0.0, 53.76]], "symbols": "Al N Al N Al N Al N Al N Al N Al N Al N Al N Al N Al N Al N Al N Al N Al N Al N Al N Al N Al N Al N Al N Al N Al N Al N Al N Al N Al N Al N Al N Al N Al N Al N Al N Al N Al N Al N Al N Al N Al N Al N Al N Al N Al N Al N Al N Al N Al N Al N Al N Al N Al N Al N Al N Al N Al N Al N O Se O Te O O Te O O Te O O O O Te O O Te O O Te O Se O O Se O Te O O Te O O Te O O O O Te O O Te O O Te O Se O O Se O Te O O Te O O Te O O O O Te O O Te O O Te O Se O O Se O Te O O Te O O Te O O O O Te O O Te O O Te O Se O", "substrate_atoms": 112, "positions_from_the_learned_potential_A": [[-6.21, 4.84, 7.32], [-6.2, 3.09, 7.12], [-7.75, 2.5, 7.89], [-7.76, 0.6, 7.95], [-7.76, 4.95, 9.8], [-7.76, 3.06, 9.76], [-9.31, 2.49, 10.64], [-9.31, 0.59, 10.65], [-6.2, 4.96, 12.44], [-6.2, 3.07, 12.44], [-7.75, 2.48, 13.34], [-7.75, 0.58, 13.34], [-7.75, 4.96, 15.13], [-7.75, 3.07, 15.13], [-9.3, 2.48, 16.02], [-9.3, 0.58, 16.02], [-6.2, 4.96, 17.82], [-6.2, 3.07, 17.82], [-7.75, 2.48, 18.71], [-7.75, 0.58, 18.71], [-7.76, 4.97, 20.52], [-7.76, 3.06, 20.5], [-9.29, 2.47, 21.41], [-9.34, 0.57, 21.42], [-6.19, 4.97, 23.21], [-6.16, 3.08, 23.15], [-7.64, 2.38, 24.04], [-7.73, 0.58, 23.99], [-3.1, 4.84, 7.32], [-3.1, 3.09, 7.12], [-4.65, 2.5, 7.89], [-4.65, 0.6, 7.95], [-4.65, 4.95, 9.8], [-4.65, 3.06, 9.76], [-6.2, 2.49, 10.64], [-6.2, 0.59, 10.65], [-3.1, 4.96, 12.44], [-3.1, 3.07, 12.44], [-4.65, 2.48, 13.34], [-4.65, 0.58, 13.34], [-4.65, 4.96, 15.13], [-4.65, 3.07, 15.13], [-6.2, 2.48, 16.02], [-6.2, 0.58, 16.02], [-3.1, 4.96, 17.82], [-3.1, 3.07, 17.82], [-4.65, 2.48, 18.71], [-4.65, 0.58, 18.71], [-4.66, 4.97, 20.49], [-4.64, 3.07, 20.49], [-6.19, 2.47, 21.38], [-6.2, 0.58, 21.36], [-3.17, 0.01, 23.12], [-3.07, 3.09, 23.15], [-4.62, 2.4, 23.98], [-4.63, 0.59, 23.97], [-0.0, 4.84, 7.32], [-0.0, 3.09, 7.12], [-1.55, 2.5, 7.89], [-1.55, 0.6, 7.95], [-1.55, 4.95, 9.8], [-1.55, 3.06, 9.76], [-3.1, 2.49, 10.64], [-3.1, 0.59, 10.65], [-0.0, 4.96, 12.44], [-0.0, 3.07, 12.44], [-1.55, 2.48, 13.34], [-1.55, 0.58, 13.34], [-1.55, 4.96, 15.13], [-1.55, 3.07, 15.13], [-3.1, 2.48, 16.02], [-3.1, 0.58, 16.02], [-0.0, 4.96, 17.82], [-0.0, 3.07, 17.82], [-1.55, 2.48, 18.71], [-1.55, 0.58, 18.71], [-1.55, 4.96, 20.48], [-1.53, 3.08, 20.49], [-3.09, 2.48, 21.37], [-3.08, 0.59, 21.35], [-0.1, 0.01, 23.19], [-12.4, 3.09, 23.2], [-1.57, 2.52, 24.06], [-1.64, 0.63, 24.18], [-9.31, 4.84, 7.32], [-9.31, 3.09, 7.12], [-10.86, 2.5, 7.89], [-10.86, 0.6, 7.95], [-10.86, 4.95, 9.8], [-10.86, 3.06, 9.76], [-0.0, 2.49, 10.64], [-0.0, 0.59, 10.65], [-9.3, 4.96, 12.44], [-9.3, 3.07, 12.44], [-10.86, 2.48, 13.34], [-10.86, 0.58, 13.34], [-10.86, 4.96, 15.13], [-10.86, 3.07, 15.13], [-12.41, 2.48, 16.02], [-12.41, 0.58, 16.02], [-9.3, 4.96, 17.82], [-9.3, 3.07, 17.82], [-10.86, 2.48, 18.71], [-10.86, 0.58, 18.71], [-10.86, 4.96, 20.51], [-10.85, 3.06, 20.51], [-12.4, 2.49, 21.39], [-0.02, 0.59, 21.43], [-9.22, 4.95, 23.23], [-9.27, 3.06, 23.23], [-10.83, 2.55, 24.04], [-10.91, 0.64, 24.14], [-11.79, 4.53, 46.64], [-10.61, 3.34, 46.36], [-9.27, 4.3, 45.85], [-6.86, 3.22, 45.28], [-8.0, 1.7, 45.27], [-11.11, 2.58, 44.93], [-9.13, 0.58, 44.01], [-11.93, 0.15, 43.84], [-7.67, 4.32, 43.76], [-11.78, 3.57, 42.6], [-9.94, 4.11, 42.49], [-8.16, 1.55, 42.5], [-12.31, 4.68, 41.11], [-10.54, 2.08, 41.15], [-8.7, 2.67, 41.02], [-0.37, 1.94, 39.9], [-8.58, 1.06, 39.84], [-11.34, 0.71, 39.64], [-9.38, 3.59, 38.74], [-0.13, 4.57, 38.41], [-7.44, 0.52, 38.4], [-11.22, 1.97, 37.78], [-9.87, 2.89, 37.26], [-8.73, 1.64, 37.0], [-7.24, 4.35, 35.52], [-12.3, 0.61, 35.26], [-10.95, 1.53, 34.73], [-8.52, 0.5, 34.12], [-9.62, 3.91, 34.1], [-6.58, 2.4, 33.78], [-10.81, 2.79, 32.88], [-7.38, 4.92, 32.68], [-9.38, 1.57, 32.61], [-7.27, 3.32, 31.5], [-11.63, 1.41, 31.38], [-9.84, 3.79, 31.4], [-7.75, 4.54, 30.05], [-12.39, 4.36, 30.01], [-10.56, 4.81, 29.91], [-8.24, 1.93, 28.95], [-10.47, 3.25, 28.7], [-6.8, 0.62, 28.74], [-10.65, 0.73, 27.0], [-8.27, 4.55, 27.51], [-9.05, 2.84, 27.42], [-7.15, 2.66, 25.81], [-11.5, 0.01, 25.79], [-10.78, 3.36, 25.67], [-5.59, 2.04, 46.64], [-4.4, 0.85, 46.36], [-3.07, 1.82, 45.85], [-0.66, 0.74, 45.28], [-1.8, 4.19, 45.27], [-4.91, 0.09, 44.93], [-2.92, 3.07, 44.01], [-5.73, 2.64, 43.84], [-1.47, 1.84, 43.76], [-5.57, 1.08, 42.6], [-3.73, 1.62, 42.49], [-1.96, 4.03, 42.5], [-6.1, 2.2, 41.11], [-4.33, 4.56, 41.15], [-2.49, 0.18, 41.02], [-6.57, 4.43, 39.9], [-2.38, 3.55, 39.84], [-5.14, 3.2, 39.64], [-3.18, 1.1, 38.74], [-6.33, 2.08, 38.41], [-1.23, 3.01, 38.4], [-5.02, 4.46, 37.78], [-3.66, 0.41, 37.26], [-2.52, 4.12, 37.0], [-1.04, 1.86, 35.52], [-6.1, 3.1, 35.26], [-4.74, 4.02, 34.73], [-2.32, 2.99, 34.12], [-3.42, 1.43, 34.1], [-0.38, 4.89, 33.78], [-4.61, 0.31, 32.88], [-1.18, 2.44, 32.68], [-3.18, 4.06, 32.61], [-1.07, 0.83, 31.5], [-5.43, 3.9, 31.38], [-3.64, 1.31, 31.4], [-1.58, 1.9, 29.88], [-6.06, 1.71, 30.28], [-4.18, 2.27, 29.79], [-2.47, 3.57, 28.01], [-4.17, 0.83, 28.63], [-0.91, 2.58, 28.18], [-5.82, 3.22, 27.97], [-1.26, 0.9, 27.21], [-2.54, 4.86, 26.12], [-1.51, 3.29, 25.69], [-5.89, 3.74, 26.37], [-4.52, 2.93, 25.72]], "relaxed_positions_A": [[-6.21, 4.84, 7.32], [-6.2, 3.09, 7.12], [-7.75, 2.5, 7.89], [-7.76, 0.6, 7.95], [-7.76, 4.95, 9.8], [-7.76, 3.06, 9.76], [-9.31, 2.49, 10.64], [-9.31, 0.59, 10.65], [-6.2, 4.96, 12.44], [-6.2, 3.07, 12.44], [-7.75, 2.48, 13.34], [-7.75, 0.58, 13.34], [-7.75, 4.96, 15.13], [-7.75, 3.07, 15.13], [-9.3, 2.48, 16.02], [-9.3, 0.58, 16.02], [-6.2, 4.96, 17.82], [-6.2, 3.07, 17.82], [-7.75, 2.48, 18.71], [-7.75, 0.58, 18.71], [-7.76, 4.97, 20.52], [-7.76, 3.06, 20.51], [-9.29, 2.47, 21.42], [-9.34, 0.57, 21.43], [-6.19, 4.97, 23.22], [-6.16, 3.07, 23.16], [-7.65, 2.38, 24.06], [-7.74, 0.58, 24.01], [-3.1, 4.84, 7.32], [-3.1, 3.09, 7.12], [-4.65, 2.5, 7.89], [-4.65, 0.6, 7.95], [-4.65, 4.95, 9.8], [-4.65, 3.06, 9.76], [-6.2, 2.49, 10.64], [-6.2, 0.59, 10.65], [-3.1, 4.96, 12.44], [-3.1, 3.07, 12.44], [-4.65, 2.48, 13.34], [-4.65, 0.58, 13.34], [-4.65, 4.96, 15.13], [-4.65, 3.07, 15.13], [-6.2, 2.48, 16.02], [-6.2, 0.58, 16.02], [-3.1, 4.96, 17.82], [-3.1, 3.07, 17.82], [-4.65, 2.48, 18.71], [-4.65, 0.58, 18.71], [-4.66, 4.97, 20.5], [-4.64, 3.07, 20.49], [-6.2, 2.47, 21.39], [-6.2, 0.58, 21.37], [-3.17, 0.01, 23.14], [-3.07, 3.09, 23.16], [-4.63, 2.4, 23.99], [-4.63, 0.59, 23.99], [-0.0, 4.84, 7.32], [-0.0, 3.09, 7.12], [-1.55, 2.5, 7.89], [-1.55, 0.6, 7.95], [-1.55, 4.95, 9.8], [-1.55, 3.06, 9.76], [-3.1, 2.49, 10.64], [-3.1, 0.59, 10.65], [0.0, 4.96, 12.44], [0.0, 3.07, 12.44], [-1.55, 2.48, 13.34], [-1.55, 0.58, 13.34], [-1.55, 4.96, 15.13], [-1.55, 3.07, 15.13], [-3.1, 2.48, 16.02], [-3.1, 0.58, 16.02], [0.0, 4.96, 17.82], [0.0, 3.07, 17.82], [-1.55, 2.48, 18.71], [-1.55, 0.58, 18.71], [-1.55, 4.96, 20.49], [-1.54, 3.07, 20.5], [-3.1, 2.48, 21.37], [-3.08, 0.59, 21.36], [-0.11, 0.01, 23.2], [-12.41, 3.09, 23.21], [-1.58, 2.51, 24.07], [-1.64, 0.63, 24.2], [-9.31, 4.84, 7.32], [-9.31, 3.09, 7.12], [-10.86, 2.5, 7.89], [-10.86, 0.6, 7.95], [-10.86, 4.95, 9.8], [-10.86, 3.06, 9.76], [-0.0, 2.49, 10.64], [-0.0, 0.59, 10.65], [-9.3, 4.96, 12.44], [-9.3, 3.07, 12.44], [-10.86, 2.48, 13.34], [-10.86, 0.58, 13.34], [-10.86, 4.96, 15.13], [-10.86, 3.07, 15.13], [-12.41, 2.48, 16.02], [-12.41, 0.58, 16.02], [-9.3, 4.96, 17.82], [-9.3, 3.07, 17.82], [-10.86, 2.48, 18.71], [-10.86, 0.58, 18.71], [-10.86, 4.96, 20.51], [-10.85, 3.06, 20.52], [-12.41, 2.49, 21.39], [-0.02, 0.59, 21.43], [-9.22, 4.95, 23.25], [-9.28, 3.06, 23.24], [-10.83, 2.54, 24.06], [-10.92, 0.63, 24.15], [-11.79, 4.52, 46.64], [-10.61, 3.33, 46.37], [-9.27, 4.3, 45.86], [-6.86, 3.22, 45.29], [-8.0, 1.7, 45.28], [-11.11, 2.57, 44.94], [-9.12, 0.58, 44.02], [-11.93, 0.15, 43.84], [-7.67, 4.32, 43.77], [-11.78, 3.57, 42.61], [-9.94, 4.1, 42.5], [-8.16, 1.54, 42.51], [-12.31, 4.68, 41.12], [-10.54, 2.07, 41.15], [-8.7, 2.66, 41.02], [-0.37, 1.94, 39.91], [-8.58, 1.06, 39.84], [-11.34, 0.71, 39.65], [-9.38, 3.58, 38.75], [-0.13, 4.56, 38.42], [-7.44, 0.52, 38.4], [-11.22, 1.97, 37.79], [-9.87, 2.89, 37.26], [-8.73, 1.63, 37.01], [-7.24, 4.34, 35.52], [-12.3, 0.61, 35.27], [-10.95, 1.53, 34.74], [-8.52, 0.5, 34.13], [-9.62, 3.91, 34.11], [-6.58, 2.4, 33.79], [-10.81, 2.79, 32.88], [-7.38, 4.92, 32.69], [-9.38, 1.57, 32.62], [-7.27, 3.31, 31.51], [-11.63, 1.41, 31.38], [-9.84, 3.79, 31.41], [-7.73, 4.53, 30.06], [-12.38, 4.36, 30.03], [-10.55, 4.81, 29.93], [-8.22, 1.92, 28.97], [-10.44, 3.24, 28.74], [-6.79, 0.61, 28.76], [-10.65, 0.71, 27.02], [-8.26, 4.53, 27.54], [-9.04, 2.84, 27.46], [-7.14, 2.67, 25.82], [-11.49, -0.01, 25.82], [-10.8, 3.34, 25.68], [-5.59, 2.04, 46.64], [-4.4, 0.85, 46.37], [-3.07, 1.81, 45.86], [-0.66, 0.73, 45.29], [-1.8, 4.18, 45.28], [-4.91, 0.09, 44.94], [-2.92, 3.07, 44.02], [-5.73, 2.64, 43.84], [-1.47, 1.83, 43.77], [-5.57, 1.08, 42.61], [-3.73, 1.62, 42.5], [-1.96, 4.03, 42.51], [-6.1, 2.19, 41.12], [-4.33, 4.56, 41.15], [-2.49, 0.18, 41.02], [-6.57, 4.42, 39.91], [-2.38, 3.54, 39.84], [-5.14, 3.19, 39.65], [-3.18, 1.1, 38.75], [-6.33, 2.08, 38.42], [-1.23, 3.0, 38.4], [-5.02, 4.46, 37.79], [-3.66, 0.4, 37.26], [-2.52, 4.12, 37.01], [-1.04, 1.86, 35.52], [-6.1, 3.1, 35.27], [-4.74, 4.02, 34.74], [-2.32, 2.99, 34.13], [-3.42, 1.42, 34.11], [-0.38, 4.89, 33.79], [-4.61, 0.3, 32.88], [-1.18, 2.43, 32.69], [-3.18, 4.05, 32.62], [-1.07, 0.83, 31.51], [-5.43, 3.9, 31.38], [-3.64, 1.3, 31.41], [-1.56, 1.88, 29.88], [-6.05, 1.69, 30.29], [-4.18, 2.25, 29.8], [-2.43, 3.58, 28.02], [-4.15, 0.82, 28.65], [-0.89, 2.57, 28.21], [-5.81, 3.19, 27.98], [-1.23, 0.91, 27.23], [-2.52, 4.85, 26.17], [-1.52, 3.28, 25.69], [-5.87, 3.73, 26.39], [-4.5, 2.93, 25.73]], "largest_force_eV_per_A": 0.04}, "notes_on_the_results": {"known_limit": "The crystals have begun to react or mix, which the values include, where atoms have lost at least half of their shortest bonds to their own crystal and are bonded to the other: 1 O of Te₃SeO₈ (from Se to Al).", "warnings": ["The interface has rearranged, moving an atom of O in Te₃SeO₈ by 1.7 Å. The work includes that, and another search could end elsewhere."]}, "run_times": ["structure search with the learned potential PET-MAD and D3 (208 atoms): 597 s on 16 vCPUs (Intel Xeon).", "r²SCAN+rVV10 potentials and edges of a bulk crystal in our DFT code, 2 runs (4 to 24 atoms): 4 to 10 s each on 16 vCPUs (AMD EPYC).", "HSE06 band edges of a bulk crystal in our DFT code, 2 runs (4 to 24 atoms): 8 to 25 s each on 16 vCPUs (AMD EPYC, Intel Xeon).", "r²SCAN+rVV10 relaxation of a slab in our DFT code, 3 runs (96 to 208 atoms): 83 to 808 s each on 16 vCPUs (AMD EPYC, Intel Xeon).", "r²SCAN+rVV10 single point of a slab in our DFT code, 3 runs (96 to 208 atoms): 66 to 138 s each on 16 vCPUs (AMD EPYC, Intel Xeon)."]}